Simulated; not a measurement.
{"series": "Selective deposition: RuCp₂ [bis(cyclopentadienyl)ruthenium] on a layer of each inhibitor on bare TiN(100)", "what_changes": "the inhibitor", "about": "These values are gathered from the members' own records, and the series may have further members that aren't given here. A pair of members is compared in the methods that have both. The methods disagree on it if two put it in opposite orders, each by more than any stated margin, and it's otherwise too close to tell if one is within that margin. Signs are counted likewise. A percentage is null where the mean size is within the margin. Agreement between methods doesn't show that they're right.", "quantities": [{"quantity": "the whole precursor's adsorption energy on the full layer, in eV", "methods_and_checks": ["Plane-wave PAW DFT on slabs in the DFT code. Learned potentials proposed the structures, r²SCAN+rVV10 converged them, and any other method is a single point on those. Energies have no zero-point terms. Each member has the fastest of its searched reactions, by transition-state theory at 250 °C and 10 Pa, so the sort can change along the series. A product can fall back until its by-product leaves, or until a further step uses it up, which is assumed to take a second. An H atom that splits off an arriving molecule on a metal is assumed not to return. The layer is one packing in a small periodic cell, on an ideal slab, and a missing molecule repeats in every cell. A real layer has a range of gaps, and boundaries and dirt, and can spread aside to make room. A co-reactant can also change it, as by hydrolysing a silane's remaining ligands. So these numbers don't say whether a real film grows. No barrier in a layer has been checked against a measurement. Forty cases on layers were searched again, from another seed and with twice the effort. In r²SCAN+rVV10, 76 bound states moved by 0.06 eV on average (5% of the binding), and three were lower by 0.2 to 0.9 eV. 126 reactions' tops moved by 0.15 eV (13% of their mean distance from the gas's level): 12 were lower by 0.2 to 1.3 eV, and 14 higher by 0.2 to 1.0. So the fastest rate at 250 °C moved over a hundredfold on 17 of 75 faces. Both searches share their potentials and their rules for sites, and can miss the same path. These are calculated steps on ideal slabs, and no forecast of whether or where a film grows, even where the methods agree. A rule that we built on such steps called 22 of 50 published cases of selective deposition rightly (44%), where always saying “no selectivity” gets 25."], "members": [{"member": "AcOH [acetic acid]", "r²SCAN+rVV10": -0.55, "rev-vdW-DF2": -0.41, "optB88-vdW": -0.63}, {"member": "BuSH [butanethiol]", "r²SCAN+rVV10": -0.46, "rev-vdW-DF2": -0.39, "optB88-vdW": -0.58}, {"member": "Hacac [acetylacetone (enol)]", "r²SCAN+rVV10": -0.58, "rev-vdW-DF2": -0.51, "optB88-vdW": -0.72}, {"member": "Si(nPr)(OMe)₃ [trimethoxy(propyl)silane]", "r²SCAN+rVV10": -0.49, "rev-vdW-DF2": -0.37, "optB88-vdW": -0.61}, {"member": "SiMe₂(NMe₂)₂ [bis(dimethylamino)dimethylsilane]", "r²SCAN+rVV10": -0.64, "rev-vdW-DF2": -0.53, "optB88-vdW": -0.73}, {"member": "aniline", "r²SCAN+rVV10": -0.56, "rev-vdW-DF2": -0.48, "optB88-vdW": -0.66}, {"member": "butanal", "r²SCAN+rVV10": -0.63, "rev-vdW-DF2": -0.49, "optB88-vdW": -0.78}, {"member": "hexyne [3-hexyne]", "r²SCAN+rVV10": -0.67, "rev-vdW-DF2": -0.55, "optB88-vdW": -0.78}, {"member": "pyridine", "r²SCAN+rVV10": -0.63, "rev-vdW-DF2": -0.54, "optB88-vdW": -0.74}]}, {"quantity": "the energy of the fastest reaction's top on the full layer, from the reactants, in eV"}, {"quantity": "the whole precursor's adsorption energy on the layer with one molecule missing, in eV", "methods_and_checks": ["Plane-wave PAW DFT on slabs in the DFT code. Learned potentials proposed the structures, r²SCAN+rVV10 converged them, and any other method is a single point on those. Energies have no zero-point terms. Each member has the fastest of its searched reactions, by transition-state theory at 250 °C and 10 Pa, so the sort can change along the series. A product can fall back until its by-product leaves, or until a further step uses it up, which is assumed to take a second. An H atom that splits off an arriving molecule on a metal is assumed not to return. The layer is one packing in a small periodic cell, on an ideal slab, and a missing molecule repeats in every cell. A real layer has a range of gaps, and boundaries and dirt, and can spread aside to make room. A co-reactant can also change it, as by hydrolysing a silane's remaining ligands. So these numbers don't say whether a real film grows. No barrier in a layer has been checked against a measurement. Forty cases on layers were searched again, from another seed and with twice the effort. In r²SCAN+rVV10, 76 bound states moved by 0.06 eV on average (5% of the binding), and three were lower by 0.2 to 0.9 eV. 126 reactions' tops moved by 0.15 eV (13% of their mean distance from the gas's level): 12 were lower by 0.2 to 1.3 eV, and 14 higher by 0.2 to 1.0. So the fastest rate at 250 °C moved over a hundredfold on 17 of 75 faces. Both searches share their potentials and their rules for sites, and can miss the same path. These are calculated steps on ideal slabs, and no forecast of whether or where a film grows, even where the methods agree. A rule that we built on such steps called 22 of 50 published cases of selective deposition rightly (44%), where always saying “no selectivity” gets 25."], "members": [{"member": "AcOH [acetic acid]", "r²SCAN+rVV10": -1.12, "rev-vdW-DF2": -0.92, "optB88-vdW": -1.22}, {"member": "BuSH [butanethiol]", "r²SCAN+rVV10": -0.54, "rev-vdW-DF2": -0.47, "optB88-vdW": -0.66}, {"member": "Hacac [acetylacetone (enol)]", "r²SCAN+rVV10": -0.56, "rev-vdW-DF2": -0.48, "optB88-vdW": -0.68}, {"member": "Si(nPr)(OMe)₃ [trimethoxy(propyl)silane]", "r²SCAN+rVV10": -0.94, "rev-vdW-DF2": -0.75, "optB88-vdW": -1.03}, {"member": "SiMe₂(NMe₂)₂ [bis(dimethylamino)dimethylsilane]", "r²SCAN+rVV10": -0.84, "rev-vdW-DF2": -0.69, "optB88-vdW": -0.88}, {"member": "aniline", "r²SCAN+rVV10": -1.36, "rev-vdW-DF2": -1.14, "optB88-vdW": -1.5}, {"member": "butanal", "r²SCAN+rVV10": -0.65, "rev-vdW-DF2": -0.48, "optB88-vdW": -0.76}, {"member": "hexyne [3-hexyne]", "r²SCAN+rVV10": -0.93, "rev-vdW-DF2": -0.77, "optB88-vdW": -1.04}, {"member": "pyridine", "r²SCAN+rVV10": -0.6, "rev-vdW-DF2": -0.5, "optB88-vdW": -0.72}]}, {"quantity": "the energy of the fastest reaction's top on the layer with one molecule missing, from the reactants, in eV"}]}